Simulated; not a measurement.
{"property": "the segregation of a surface solute to a step, and its effect on the step's energy", "crystal": "hcp Ru", "terrace": "(0001)", "step": "the B step (close-packed, with a triangular microfacet)", "guest": "Co", "series": ["Solutes at the B step (close-packed, with a triangular microfacet) on Ru(0001), by the guest", "Co as a solute at steps, by the surface and its step"], "method": "Plane-wave PAW DFT in VASP 6.6.1, in PBEsol, RPBE and LDA, with the datasets Co and Ru (made for PBE), a cutoff of 400 eV and 0.3 eV of first-order Methfessel–Paxton smearing, from which the energies are extrapolated to none. PBEsol relaxed the atoms, keeping their symmetry, until no force passed 0.020 eV/Å, with rough real-space projectors and 5 k-points in the whole zone. Each method's energy is a single point on that structure, stretched to the method's own bulk lattice, on 9 k-points in PBEsol and as dense a mesh in the others. The guest began with 2 μB (shared over all its dataset's valence electrons) in every run, with collinear spins, from a density without spin. The guest's moment is that within its PAW sphere. There is no spin–orbit, zero-point or thermal term. No reconstruction was tried, though some real faces and edges have one. The slab is a (01-19) vicinal face of 138 atoms, about 5 layers thick with its lowest 69 atoms held, whose terraces are 10.5 Å wide on average, between A and B steps in turn. It has one guest in each 8.1 Å along the steps. All sites share that cell and k-mesh, and the single points have a dipole correction. LDA's lattice gives it another mesh, of 12 points, so part of its difference from PBEsol may come from that.", "definitions": "The guest took the place of one Ru atom in the top layer: in the terrace's middle, in the step's edge, or in its foot, which is the lower terrace's first bare row. It was also added against the step, where the next row would begin, and in each sort of hollow in the terrace's middle. Those slabs have one more Ru atom, which is counted at the bulk metal's energy, as if it came from a kink. Deeper sites, kinks and pairs of guests weren't tried, and any of them may lie lower. The binding is the lowest energy in the terrace's middle less the lowest at the step, so a positive one means that the guest gathers at steps. The ratio of occupancies is the Boltzmann factor of that alone, for dilute guests in equilibrium. The change in the step's energy is for moving one guest from the terraces to each 8.1 Å of step. Distances are PBEsol's, with the edge and the terrace's plane taken at the unrelaxed sites, and neighbours' coordinates are along the step, across it towards the lower terrace, and up from the terrace. A change in the work function is from the clean slab's, is converged only to about 0.04 eV, and is left out where a run's density hadn't settled enough for that.", "known_errors": "This method missed our check against 30 observations of whether a guest gathers at steps, which asked it to beat always guessing steps. The sign of r²SCAN+rVV10's binding was right in 27 of the 29 that it was run on, and PBEsol's and RPBE's in 28 of 30, exactly as many as by that guess. Every wrong sign was that of a binding within about 0.06 eV of zero, and r²SCAN+rVV10's for Fe in Pt compared unlike magnetic states. The test is weak: only two of the observed guests stay on terraces, several were seen as rows and not as single atoms, and it doesn't test the binding's size. Those counts are for our usual k-mesh. On a denser one, r²SCAN+rVV10's binding of S on Cu(100) goes from just under zero to 0.02 eV, which makes that sign wrong too. The cell's size is the largest numerical error that we found. In PBEsol tests of guests on Cu, Mo and Ru, terraces about 1.5 times as wide moved the binding by 0.01 to 0.12 eV, which is 5 to 40% of those over 0.1 eV. From five to seven layers, that of Cu in Mo ranged from 0.30 to 0.35 eV. From five to eight, that of In in Cu fell from 0.13 to 0.09 eV, though on a denser k-mesh only from 0.11 to 0.10. Denser meshes moved four guests' bindings by at most 0.02 eV (17%), but that of S on a thinner slab of Cu(100) from 0.03 to 0.06 eV. For 40 guests on Cu and Ag that we chose for their sensitivity to the mesh, one 1.4 times as dense each way as our usual one moved the bindings by a median of 0.03 eV and by at most 0.05 eV, and those over 0.1 eV by 4 to 30%. On Al, a mesh 1.7 times as dense each way as our usual one moved them by up to 0.05 eV, which took that of Ag from 0.25 to 0.20 eV (20%). Relaxing in each method moved those of In and O on Cu, which have no spin, by under 0.01 eV (5%). In r²SCAN+rVV10 it lowered that of Mo in Cu, whose moment differs between methods, by 0.03 eV (19%). Randomly moved starts found no lower site in four cases.", "binding_to_the_step_eV": {"PBEsol": 0.16, "RPBE": 0.12, "LDA": 0.16}, "agreement": "The methods agree on its sign, and their range is 23% of their mean.", "energies_relative_to_that_in_the_terrace_eV": {"in the edge": {"PBEsol": -0.16, "RPBE": -0.12, "LDA": -0.16}, "in the foot": {"PBEsol": 0.2, "RPBE": 0.21, "LDA": 0.17}, "added against the step": {"PBEsol": 0.29, "RPBE": 0.23}, "added on the terrace": {"PBEsol": 1.01, "RPBE": 0.82, "LDA": 1.09}}, "lowest_at_the_step": {"PBEsol": "in the edge", "RPBE": "in the edge", "LDA": "in the edge"}, "check_of_the_k_mesh": "On the relaxations' mesh, which is about 1.5 times as coarse each way, PBEsol's binding changes by +5 meV (3%), and its energies relative to the terrace by up to 21 meV. The values' own mesh usually errs by much less.", "log10_of_the_ratio_of_the_best_step_site's_occupancy_to_the_best_terrace_site's": {"25 °C": {"PBEsol": 2.6, "RPBE": 2.1, "LDA": 2.6}, "200 °C": {"PBEsol": 1.7, "RPBE": 1.3, "LDA": 1.7}, "400 °C": {"PBEsol": 1.2, "RPBE": 0.9, "LDA": 1.2}}, "change_in_the_step's_energy_at_this_coverage_meV_per_ang": {"PBEsol": -19, "RPBE": -15, "LDA": -19}, "clean_A_and_B_steps_mean_energy_from_thicker_slabs_meV_per_ang": {"PBEsol": 230, "RPBE": 187, "LDA": 241}, "sites": [{"site": 1, "place": "in the terrace", "nearest_atoms": "3 Ru beneath the surface at 2.50 to 2.52 Å and 6 Ru of the terrace at 2.66 to 2.69 Å", "above_the_terrace's_plane_ang": -0.14, "energy_relative_to_that_in_the_terrace_eV": {"PBEsol": 0.0, "RPBE": 0.0, "LDA": 0.0}, "change_in_the_work_function_eV": {"PBEsol": -0.01}, "moment_muB": {"PBEsol": 1.2, "RPBE": 1.5, "LDA": 0.6}, "neighbours_from_the_guest_ang": ["Ru 0.00 -1.53 -1.97", "Ru 1.33 0.77 -1.99", "Ru -1.33 0.77 -1.99", "Ru 1.34 -2.30 0.07", "Ru -1.34 -2.30 0.07", "Ru 2.69 0.01 0.06", "Ru -2.69 0.01 0.06", "Ru 1.35 2.33 0.03", "Ru -1.35 2.33 0.03"]}, {"site": 2, "place": "in the edge", "nearest_atoms": "1 Ru beneath the surface at 2.41 Å, 2 Ru of the foot at 2.51 Å, 2 Ru of the terrace at 2.56 Å and 2 Ru of the edge at 2.67 Å", "beyond_the_edge_ang": -0.14, "above_the_edge_ang": -0.19, "energy_relative_to_that_in_the_terrace_eV": {"PBEsol": -0.16, "RPBE": -0.12, "LDA": -0.16}, "change_in_the_work_function_eV": {"PBEsol": 0.0}, "moment_muB": {"PBEsol": 1.3, "RPBE": 1.5, "LDA": 0.9}, "neighbours_from_the_guest_ang": ["Ru 0.00 -1.42 -1.96", "Ru 1.33 0.95 -1.91", "Ru -1.33 0.95 -1.91", "Ru 1.34 -2.18 0.09", "Ru -1.34 -2.18 0.09", "Ru 2.67 0.02 0.06", "Ru -2.67 0.02 0.06"]}, {"site": 3, "place": "in the foot", "nearest_atoms": "2 Ru of the edge at 2.55 Å, 5 Ru beneath the surface at 2.56 to 2.69 Å, 2 Ru of the foot at 2.68 Å and 2 Ru of the terrace at 2.68 Å", "beyond_the_edge_ang": 0.77, "above_the_edge_ang": -2.16, "energy_relative_to_that_in_the_terrace_eV": {"PBEsol": 0.2, "RPBE": 0.21, "LDA": 0.17}, "moment_muB": {"PBEsol": 0.6, "RPBE": 1.2, "LDA": 0.0}, "neighbours_from_the_guest_ang": ["Ru -1.32 -0.85 2.00", "Ru 1.32 -0.85 2.00", "Ru 0.00 1.54 -2.05", "Ru -1.34 -0.75 -2.08", "Ru 1.34 -0.75 -2.08", "Ru -1.33 2.32 -0.01", "Ru 1.33 2.32 -0.01", "Ru 2.68 0.04 0.07", "Ru -2.68 0.04 0.07", "Ru -1.34 -2.33 0.02", "Ru 1.34 -2.33 0.02"]}, {"site": 4, "place": "added against the step", "nearest_atoms": "1 Ru of the foot at 2.36 Å, 2 Ru of the terrace at 2.45 Å and 2 Ru of the edge at 2.64 Å", "beyond_the_edge_ang": 2.22, "above_the_edge_ang": -0.32, "energy_relative_to_that_in_the_terrace_eV": {"PBEsol": 0.29, "RPBE": 0.23}, "change_in_the_work_function_eV": {"PBEsol": -0.03}, "moment_muB": {"PBEsol": 1.6, "RPBE": 1.8}, "neighbours_from_the_guest_ang": ["Ru 0.00 -1.47 -1.84", "Ru 1.38 0.92 -1.81", "Ru -1.38 0.92 -1.81", "Ru 1.34 -2.27 0.20", "Ru -1.34 -2.27 0.20"]}, {"site": 5, "place": "added on the terrace, in an hcp hollow", "nearest_atoms": "3 Ru of the terrace at 2.31 to 2.33 Å", "above_the_terrace's_plane_ang": 1.63, "energy_relative_to_that_in_the_terrace_eV": {"PBEsol": 1.01, "RPBE": 0.82, "LDA": 1.09}, "change_in_the_work_function_eV": {"PBEsol": -0.15}, "moment_muB": {"PBEsol": 1.6, "RPBE": 1.7, "LDA": 1.3}, "neighbours_from_the_guest_ang": ["Ru 0.00 -1.63 -1.63", "Ru 1.41 0.83 -1.66", "Ru -1.41 0.83 -1.66"]}, {"site": 6, "place": "added on the terrace, in an fcc hollow", "nearest_atoms": "3 Ru of the terrace at 2.34 Å", "above_the_terrace's_plane_ang": 1.66, "energy_above_this_place's_lowest_in_the_relaxations_eV": {"PBEsol": 0.26}, "moment_muB": {"PBEsol": 1.7}}], "clean_slab_in_PBEsol": {"work_function_eV": 4.86, "atom_of_the_terrace": {"neighbours_within_3.1_ang": 9, "filled_d_states'_centre_relative_to_the_Fermi_level_eV": -2.71}, "atom_of_the_foot": {"neighbours_within_3.1_ang": 11, "filled_d_states'_centre_relative_to_the_Fermi_level_eV": -3.09}, "atom_of_the_edge": {"neighbours_within_3.1_ang": 7, "filled_d_states'_centre_relative_to_the_Fermi_level_eV": -2.6}}, "bulk_lattices_ang": {"r²SCAN+rVV10": {"a": 2.701, "c": 4.253}, "PBEsol": {"a": 2.687, "c": 4.235}, "RPBE": {"a": 2.728, "c": 4.299}, "LDA": {"a": 2.675, "c": 4.219}}, "failures": ["There is no result for a single point with the guest in r²SCAN+rVV10. Its self-consistent calculation in r²SCAN+rVV10 didn't converge.", "There is no result for the guest added against the step in LDA. That run lost all of the guest's moment, which was 1.6 μB as it relaxed, and so probably missed the lowest state."], "run_times": ["r²SCAN+rVV10 fit of a bulk lattice, in VASP (2 atoms): 517 s on 16 vCPUs (AMD EPYC).", "PBEsol fit of a bulk lattice, in VASP (2 atoms): 189 s on 16 vCPUs (AMD EPYC).", "RPBE fit of a bulk lattice, in VASP (2 atoms): 158 s on 16 vCPUs (AMD EPYC).", "LDA fit of a bulk lattice, in VASP (2 atoms): 156 s on 16 vCPUs (AMD EPYC).", "PBEsol relaxation of a slab, in VASP, 10 runs (46 to 139 atoms): 730 to 8,003 s each on 32 vCPUs (AMD EPYC, Intel Xeon).", "PBEsol relaxation of a slab, in VASP, which ended unfinished, 2 runs (139 atoms): 8,490 to 8,525 s each on 32 vCPUs (AMD EPYC).", "PBEsol single point of a slab, in VASP, 10 runs (138 to 139 atoms): 2,370 to 6,568 s each on 32 vCPUs (AMD EPYC, Intel Xeon).", "r²SCAN+rVV10 single point of a slab, in VASP, 14 runs (138 to 139 atoms): 5,334 to 21,789 s each on 32 vCPUs (AMD EPYC, Intel Xeon).", "RPBE single point of a slab, in VASP, 8 runs (138 to 139 atoms): 2,737 to 7,565 s each on 32 vCPUs (AMD EPYC, Intel Xeon).", "LDA single point of a slab, in VASP, 8 runs (138 to 139 atoms): 2,140 to 5,403 s each on 32 vCPUs (AMD EPYC, Intel Xeon).", "single point of a slab in VASP, with no result: 41,619 s on 32 vCPUs (AMD EPYC)."]}